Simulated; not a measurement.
{"formula": "ZrNb3(PO4)6", "space_group": "R3", "property": "effective masses", "method": {"name": "r²SCAN without spin–orbit coupling or phonons, as the bare bands' conductivity masses, averaged over each edge's carriers at 300 K", "program": "The DFT code and BoltzTraP2 26.3.1", "known_error": "We have no test on magnets or on bands as narrow as its electrons' and holes', whose masses depend strongly on the functional, and whose real carriers often hop as small polarons."}, "notes": ["A carrier's mass is the harmonic mean over directions.", "The distance to the next band is the least at one k-point, among the states within 0.1 eV of the edge.", "A density-of-states mass is that of one band with both spins which would hold as many carriers.", "The moments are held in their order, which a real crystal may have lost at 300 K. Another order, even of nearly the same energy, can halve or double a heavy mass.", "Coordinates of k are in the reciprocal axes of the conventional cell.", "The remaining notes are on the crystal's structure and ground state.", "r²SCAN can choose the wrong magnetic order, or give one to a crystal that really has none."], "caution": "Some of these results are doubtful; see the notes after them.", "values": {"electron_mass_mₑ": 4.6, "electron_masses_by_direction_mₑ": {"in the ab plane": 4.3, "along c": 5.5}, "electron_density_of_states_mass_mₑ": 5.9, "effective_density_of_conduction_states_at_300_K_per_cm3": 3.6e+20, "conduction_bottom_at": "near k = (0.29, −0.16, 0.07)", "distance_to_the_next_conduction_band_of_its_spin_eV": 0.02, "distance_to_the_conduction_bottom_of_the_other_spin_eV": 0.14, "hole_mass_mₑ": 11, "hole_masses_by_direction_mₑ": {"in the ab plane": 18, "along c": 6.2}, "hole_density_of_states_mass_mₑ": 7.8, "effective_density_of_valence_states_at_300_K_per_cm3": 5.5e+20, "valence_top_at": "near k = (0.29, −0.16, 0.07)", "distance_to_the_next_valence_band_of_its_spin_eV": "over 3", "distance_to_the_valence_top_of_the_other_spin_eV": "over 3"}, "structure": {"cell": {"a": 8.784, "c": 22.283}, "sites": [["Zr", "3a", 0, 0, 0.0003], ["Nb", "3a", 0, 0, 0.2186], ["Nb", "3a", 0, 0, 0.502], ["Nb", "3a", 0, 0, 0.7189], ["P", "9b", 0.0492, 0.3834, 0.7769], ["P", "9b", 0.0566, 0.6747, 0.2776], ["O", "9b", 0.0066, 0.8222, 0.5547], ["O", "9b", 0.0257, 0.8314, 0.2683], ["O", "9b", 0.0431, 0.2083, 0.056], ["O", "9b", 0.042, 0.2075, 0.7691], ["O", "9b", 0.154, 0.4728, 0.1207], ["O", "9b", 0.1596, 0.7072, 0.6172], ["O", "9b", 0.1606, 0.4748, 0.833], ["O", "9b", 0.1706, 0.7117, 0.3332]], "relaxed_in": "r²SCAN", "starting_structure": "a guess, made by putting other elements into another crystal's structure, and relaxing or resizing it with learned potentials"}, "ground_state": {"method": "r²SCAN", "program": "dft", "energy_above_hull_meV_per_atom": 0, "magnetic_order": "ferromagnetic"}, "notes_on_the_results": {"notes": ["Holes, whose edge lies at a point near k = (0.29, −0.16, 0.07): 17.6 mₑ in the ab plane and 6.21 along c, with a harmonic mean of 10.9. Their density-of-states mass, that of one band with both spins which would hold as many carriers as all their valleys do, is 7.83 mₑ. At the edge's own wavevector, the next band of its spin lies 3.59 eV lower. Among the states within 0.1 eV of the edge, that vertical distance falls to about 3.49 eV. The other spin's edge lies about 3.56 eV lower.", "The gap of these bands, 0.13 eV, is well under HSE06's, 0.93, but HSE06 can overstate the gaps of such compounds, so either may be the nearer.", "The real crystal may be a metal, without these band edges.", "The remaining notes are on the crystal's structure and ground state.", "Without a U, the gap in r²SCAN of a compound with moments on an open d shell can be several times too narrow."]}, "run_times": {"this_property": ["r²SCAN single point with band energies, 6 runs (34 atoms, 98 k-points, spin-polarised): from 46 s (bands at 2 k-points) to 4.8 min (bands at 320 k-points) on 16 vCPUs (AMD EPYC), summing to 17 min.", "BoltzTraP2, band interpolation and Boltzmann transport (34 atoms, 12 bands, 355 irreducible k-points): 5 s on 4 vCPUs (AMD EPYC).", "Together these used 4.5 vCPU-hours."]}}